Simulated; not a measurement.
{"property": "how strain changes a point defect's energies", "host": "germanium", "formula": "Ge", "defect": "Cu on a site of Ge", "symbol": "Cu_Ge", "method": "Plane-wave PAW DFT, in a supercell of 256 sites with one k-point away from Γ, Gaussian smearing of 0.01 eV and no symmetry, at 0 K and without vibrations, dispersion or spin–orbit coupling. Each charge starts from its own lowest site, structure and spin, which a search of many sites, rebonded shapes and random moves had found in r²SCAN and HSE06, without strain. Other low shapes or spins were tried again here, and any that came lower was taken. HSE06 relaxed the atoms to 0.005 eV/Å without strain, and to 0.01 at each strain of the series. DD-r²SCAN and r²SCAN each moved the atoms again, without strain. Each method has its own lattice and elastic constants, and its cutoff's middle is 390 eV in HSE06, 450 eV in DD-r²SCAN and 450 eV in r²SCAN. DD-r²SCAN is a dielectric-dependent global hybrid on r²SCAN, whose 5.8% of exact exchange is the inverse of r²SCAN's optical permittivity. Each relaxed cell was searched for lower electronic states, with an open shell's net spin held. A strained one starts from the unstrained structure and magnetic order, so another form may come lower under strain. Dipoles come from the stress less the perfect supercell's, averaged over the defect's own symmetry. Charged formation energies have Kumagai and Oba's correction, with r²SCAN's static permittivity and its slope in the strain. Their dipoles take the band edge's own slope, in place of the program's estimated offset.", "known_error": "Against measurements, and as a share of their mean size, HSE06 missed the volumes of 12 dopants in Si, Ge, GaAs and diamond by 20% on average, the pressure shifts of 16 levels in Si, Ge, GaAs and InP by 19%, and the traceless dipoles of 6 defects in Si and diamond by 26%, with every clear sign right. Most of those levels' shifts are largely the band's own. No other host was checked, and so no oxide or nitride.", "definitions": "Strain and stress are positive in tension. The conventional cell's a lies along x and its b in the plane of x and y, and tensors are listed as xx, yy, zz, yz, xz and xy. The elastic dipole is minus the formation energy's slope in the strain, with the atoms' chemical potentials fixed. The relaxation volume is that energy's slope in the pressure, where 1 Å³ is 6.24 meV/GPa. It's the crystal's change of volume at a fixed number of sites. An atom's listed neighbours are only its nearest, and may leave out bonds that are over about a tenth longer. A charged defect's values depend on where its electrons go, and have the Fermi level tied to the valence band's top unless they name the conduction band. Where a strain splits either edge, dipoles and slopes take its mean, while the series takes the highest valence state and the lowest conduction one. Germanium's gap and conduction edge are taken at L, as in the real crystal, though a method can put Γ lower. Under biaxial strain the crystal is a film on the named plane with a free face, and under uniaxial stress a bar along the named direction with free sides, both by linear elasticity. Slopes are for the printed orientation under each equivalent plane or direction. The series takes at each sign the one that lowers the energy most, as if the defect could turn. Each charge is oriented and turned by itself, so the difference of two charges' printed slopes needn't be a level's.", "notes": ["In this host relaxation volumes, and the slopes that follow from them, depend on the supercell's size. In r²SCAN a larger supercell changed 9 of 13 tested states' relaxation volumes in this host by 12 to 36%.", "At the charge 0: Another spin lay close in the search, so the spin is uncertain.", "At the charge -1: Another spin lay close in the search, so the spin is uncertain.", "By the search it can also take the charge -3, at which it wasn't strained.", "At a uniaxial strain of -1% in HSE06, the charge -2 may have changed its form, as its energy is 16 meV lower than the stresses account for."], "host_crystal": {"space_group": "Fd-3m", "a_b_c_Å": {"HSE06": [5.686, 5.686, 5.686], "DD-r²SCAN": [5.667, 5.667, 5.667], "r²SCAN": [5.676, 5.676, 5.676]}, "volume_per_atom_Å3": {"HSE06": 22.98, "DD-r²SCAN": 22.75, "r²SCAN": 22.86}, "bulk_modulus_GPa": {"HSE06": 72, "DD-r²SCAN": 74, "r²SCAN": 72}, "elastic_constants_in_HSE06_GPa": {"C11": 128, "C12": 44, "C44": 68}, "band_gap_eV": {"HSE06": 0.74, "DD-r²SCAN": 0.67, "r²SCAN": 0.43}, "gap_under_pressure_meV_per_GPa": {"HSE06": 50.6, "DD-r²SCAN": 48.3, "r²SCAN": 46.5}, "dipole_to_add_per_unit_charge_for_the_conduction_band_in_HSE06_eV": [3.7, 3.7, 3.7, 0.0, 0.0, 0.0]}, "states": [{"charge": 0, "net_spin_μB": 3, "structure_in_HSE06": {"point_group_within_0.04_Å": "-43m", "in_words": "One Cu has 4 Ge at 2.38 Å, and lies on a site of Ge, which in the perfect crystal has 4 neighbours at a mean 2.46 Å. The largest moments, in μB, are 0.37 on Cu, 0.21 on Ge, 0.21 on Ge and 0.21 on Ge.", "nearest_atoms_Å": ["Cu 0.00 0.00 0.00", "Ge 1.38 -1.38 -1.38", "Ge -1.38 1.38 -1.38", "Ge -1.38 -1.38 1.38", "Ge 1.38 1.38 1.38"]}, "Bader_charges_and_volumes_in_HSE06": "Cu -0.10 e and 18.3 Å³", "elastic_dipole_eV": {"HSE06": [-1.1, -1.1, -1.1, 0.0, 0.0, 0.0], "DD-r²SCAN": [-1.7, -1.7, -1.7, 0.0, 0.0, 0.0], "r²SCAN": [-1.7, -1.7, -1.7, 0.0, 0.0, 0.0]}, "relaxation_volume_Å3": {"HSE06": -2.5, "DD-r²SCAN": -3.6, "r²SCAN": -3.9}, "slopes_of_the_formation_energy": {"meV_per_%_of_biaxial_strain": {"(0 0 1), (0 1 0), (1 0 0)": {"HSE06": 15, "DD-r²SCAN": 22, "r²SCAN": 23}}, "meV_per_%_of_strain_under_uniaxial_stress": {"[1 1 0], [1 -1 0], [1 0 -1], [0 1 1], [1 0 1], [0 1 -1]": {"HSE06": 7, "DD-r²SCAN": 11, "r²SCAN": 11}}}}, {"charge": -1, "net_spin_μB": 0, "structure_in_HSE06": {"point_group_within_0.04_Å": "-42m", "in_words": "One Cu has 4 Ge at 2.35 Å, and lies on a site of Ge, which in the perfect crystal has 4 neighbours at a mean 2.46 Å.", "nearest_atoms_Å": ["Cu 0.00 0.00 0.00", "Ge -1.42 -1.42 -1.23", "Ge 1.42 1.42 -1.23", "Ge 1.42 -1.42 1.23", "Ge -1.42 1.42 1.23"]}, "Bader_charges_and_volumes_in_HSE06": "Cu -0.12 e and 17.8 Å³", "elastic_dipole_eV": {"HSE06": [2.0, 2.0, -9.0, 0.0, 0.0, 0.0], "DD-r²SCAN": [1.6, 1.6, -9.2, 0.0, 0.0, 0.0], "r²SCAN": [1.5, 1.5, -8.9, 0.0, 0.0, 0.0]}, "relaxation_volume_Å3": {"HSE06": -3.7, "DD-r²SCAN": -4.3, "r²SCAN": -4.5}, "relaxation_volume_with_the_Fermi_level_at_the_conduction_band_Å3": {"HSE06": -11.8, "DD-r²SCAN": -12.1, "r²SCAN": -11.9}, "slopes_of_the_formation_energy": {"meV_per_%_of_biaxial_strain": {"(0 0 1)": {"HSE06": -103, "DD-r²SCAN": -96, "r²SCAN": -91}, "(0 1 0), (1 0 0)": {"HSE06": 84, "DD-r²SCAN": 87, "r²SCAN": 85}}, "meV_per_%_of_strain_under_uniaxial_stress": {"[1 1 0], [1 -1 0]": {"HSE06": -50, "DD-r²SCAN": -47, "r²SCAN": -45}, "[1 0 -1], [0 1 1], [1 0 1], [0 1 -1]": {"HSE06": 41, "DD-r²SCAN": 43, "r²SCAN": 42}}}}, {"charge": -2, "net_spin_μB": 1, "structure_in_HSE06": {"point_group_within_0.04_Å": "-42m", "in_words": "One Cu has 4 Ge at 2.33 Å, and lies on a site of Ge, which in the perfect crystal has 4 neighbours at a mean 2.46 Å. The largest moments, in μB, are 0.17 on Cu.", "nearest_atoms_Å": ["Cu 0.00 0.00 0.00", "Ge 1.38 -1.38 -1.27", "Ge -1.38 1.38 -1.27", "Ge -1.38 -1.38 1.27", "Ge 1.38 1.38 1.27"]}, "Bader_charges_and_volumes_in_HSE06": "Cu -0.11 e and 17.4 Å³", "elastic_dipole_eV": {"HSE06": [1.5, 1.5, -4.3, 0.0, 0.0, 0.0], "DD-r²SCAN": [1.0, 1.0, -4.7, 0.0, 0.0, 0.0], "r²SCAN": [0.8, 0.8, -4.6, 0.0, 0.0, 0.0]}, "relaxation_volume_Å3": {"HSE06": -1.0, "DD-r²SCAN": -1.9, "r²SCAN": -2.2}, "relaxation_volume_with_the_Fermi_level_at_the_conduction_band_Å3": {"HSE06": -17.2, "DD-r²SCAN": -17.4, "r²SCAN": -17.1}, "slopes_of_the_formation_energy": {"meV_per_%_of_biaxial_strain": {"(0 0 1)": {"HSE06": -60, "DD-r²SCAN": -52, "r²SCAN": -49}, "(0 1 0), (1 0 0)": {"HSE06": 39, "DD-r²SCAN": 44, "r²SCAN": 44}}, "meV_per_%_of_strain_under_uniaxial_stress": {"[1 1 0], [1 -1 0]": {"HSE06": -30, "DD-r²SCAN": -26, "r²SCAN": -24}, "[1 0 -1], [0 1 1], [1 0 1], [0 1 -1]": {"HSE06": 19, "DD-r²SCAN": 21, "r²SCAN": 21}}}}], "levels": [{"transition": "(0/-1)", "above_the_valence_band_eV": {"HSE06": 0.14, "DD-r²SCAN": 0.12, "r²SCAN": 0.04}, "growth_of_its_distance_from_the_valence_band_meV_per_GPa": {"HSE06": -7, "DD-r²SCAN": -5, "r²SCAN": -4}, "growth_of_its_distance_from_the_conduction_band_meV_per_GPa": {"HSE06": 58, "DD-r²SCAN": 53, "r²SCAN": 50}}, {"transition": "(-1/-2)", "above_the_valence_band_eV": {"HSE06": 0.37, "DD-r²SCAN": 0.35, "r²SCAN": 0.26}, "growth_of_its_distance_from_the_valence_band_meV_per_GPa": {"HSE06": 17, "DD-r²SCAN": 15, "r²SCAN": 14}, "growth_of_its_distance_from_the_conduction_band_meV_per_GPa": {"HSE06": 34, "DD-r²SCAN": 34, "r²SCAN": 32}}], "agreement_of_the_methods": "Each of the defect's volumes and slopes has 3 methods. Of the 19 that aren't close to zero, they agree on every sign, and their range is a median 13% of the largest size. They agree on the order of the charges' volumes.", "series_in_HSE06": {"hydrostatic_pressure": {"volume_change_%": [-1.5, 0.0, 1.5], "pressure_GPa": [1.13, 0.0, -1.04], "band_gap_eV": [0.796, 0.74, 0.686], "charge_0": {"change_in_formation_energy_meV": [-19, 0, 15], "mean_distance_from_Cu_to_its_4_nearest_Ge_Å": [2.369, 2.383, 2.396]}, "charge_-1": {"change_in_formation_energy_meV": [-27, 0, 23], "mean_distance_from_Cu_to_its_4_nearest_Ge_Å": [2.336, 2.348, 2.36]}, "charge_-2": {"change_in_formation_energy_meV": [-9, 0, 5], "mean_distance_from_Cu_to_its_4_nearest_Ge_Å": [2.317, 2.328, 2.34]}, "(0/-1)_above_the_valence_band_eV": [0.135, 0.143, 0.15], "(-1/-2)_above_the_valence_band_eV": [0.392, 0.374, 0.357]}, "biaxial_strain_on_(0 0 1)_unless_another_is_named": {"strain_%": [-2.0, -1.0, 0.0, 1.0, 2.0], "stress_GPa": [-3.05, -1.47, 0.0, 1.36, 2.62], "volume_change_per_unit_strain": 1.3, "band_gap_eV": [0.715, 0.735, 0.74, 0.598, 0.45], "rise_of_the_valence_top_beyond_its_mean_slope_meV": [101, 48, 0, 91, 179], "what_spin–orbit_coupling_would_add_to_that_rise_meV": [1, 0, 0, -35, -54], "charge_0": {"change_in_formation_energy_meV": [-65, -24, 0, 6, -8], "mean_distance_from_Cu_to_its_4_nearest_Ge_Å": [2.357, 2.37, 2.383, 2.395, 2.405]}, "charge_-1": {"plane": ["(0 1 0)", "(0 1 0)", null, "(0 0 1)", "(0 0 1)"], "change_in_formation_energy_meV": [-310, -143, 0, -193, -380], "mean_distance_from_Cu_to_its_4_nearest_Ge_Å": [2.327, 2.337, 2.348, 2.359, 2.37]}, "charge_-2": {"plane": ["(0 1 0)", "(0 1 0)", null, "(0 0 1)", "(0 0 1)"], "change_in_formation_energy_meV": [-310, -143, 0, -243, -483], "mean_distance_from_Cu_to_its_4_nearest_Ge_Å": [2.308, 2.318, 2.328, 2.339, 2.35]}, "(0/-1)_above_the_valence_band_eV": [-0.103, 0.024, 0.143, -0.055, -0.229], "notes": ["At -2%, +1% and +2%, (0/-1) lies in the valence band, so the charge 0 isn't stable in the gap there, though the supercell holds it."], "(-1/-2)_above_the_valence_band_eV": [0.375, 0.374, 0.374, 0.324, 0.271]}, "uniaxial_stress_along_[1 1 0]_unless_another_is_named": {"strain_%": [-1.0, 0.0, 1.0], "stress_GPa": [-1.42, 0.0, 1.35], "volume_change_per_unit_strain": 0.64, "band_gap_eV": [0.639, 0.74, 0.616], "rise_of_the_valence_top_beyond_its_mean_slope_meV": [68, 0, 44], "what_spin–orbit_coupling_would_add_to_that_rise_meV": [-27, 0, -12], "charge_0": {"change_in_formation_energy_meV": [-11, 0, 3], "mean_distance_from_Cu_to_its_4_nearest_Ge_Å": [2.376, 2.383, 2.389]}, "charge_-1": {"direction": ["[1 0 -1]", null, "[1 1 0]"], "change_in_formation_energy_meV": [-141, 0, -93], "mean_distance_from_Cu_to_its_4_nearest_Ge_Å": [2.341, 2.348, 2.354]}, "charge_-2": {"direction": ["[1 0 -1]", null, "[1 1 0]"], "change_in_formation_energy_meV": [-198, 0, -118], "mean_distance_from_Cu_to_its_4_nearest_Ge_Å": [2.324, 2.328, 2.334]}, "(0/-1)_above_the_valence_band_eV": [0.013, 0.143, 0.046], "(-1/-2)_above_the_valence_band_eV": [0.318, 0.374, 0.35]}}, "run_times": ["r²SCAN relaxation and search for lower states of the perfect supercell, in the DFT code (256 atoms): 252 s on 32 vCPUs (AMD EPYC).", "r²SCAN relaxation, in the DFT code, 3 runs (256 atoms): 321 to 865 s each on 32 vCPUs (AMD EPYC).", "HSE06 relaxation and search for lower states of the perfect supercell, in the DFT code (256 atoms): 84 s on one H200.", "HSE06 relaxation, in the DFT code, 4 runs (256 atoms): 25 to 110 s each on one H200.", "HSE06 relaxation and search for lower states, in the DFT code, 4 runs (256 atoms): 97 to 206 s each on one H200.", "HSE06 relaxations and searches for lower states under strain of the perfect supercell, in the DFT code, 5 runs (256 atoms): 146 to 286 s each on one H200.", "HSE06 relaxations and searches for lower states under strain, in the DFT code, 3 runs (256 atoms): 694 to 907 s each on one H200.", "r²SCAN relaxation, in the DFT code (256 atoms): 427 s on 16 vCPUs (AMD EPYC).", "DD-r²SCAN relaxation and search for lower states of the perfect supercell, in the DFT code (256 atoms): 108 s on one H200.", "DD-r²SCAN relaxation and search for lower states, in the DFT code, 3 runs (256 atoms): 112 to 163 s each on one H200.", "r²SCAN relaxation and search for lower states, in the DFT code, 3 runs (256 atoms): 510 to 1,118 s each on 32 vCPUs (AMD EPYC)."]}